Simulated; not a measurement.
{"property": "binding of a point defect to a dislocation", "host": "Rh", "host_structure": "fcc", "dislocation": "1/2⟨110⟩ edge dislocation", "burgers_vector": "1/2⟨110⟩, 2.67 Å long", "line": "⟨112⟩", "glide_plane": "{111}", "defect": "Zn in place of Rh", "series": ["Substitutes for Rh, and its vacancy, at the 1/2⟨110⟩ edge dislocation in Rh, by defect", "Zn in place of Rh at the dislocations of Rh, by dislocation", "Substitutional Zn at the 1/2⟨110⟩ edge dislocation in fcc elements, by host"], "definition": "The defect's energy in the perfect crystal less that at its best place found at the core, each over the same cell without it, so that a positive value means attraction. The defect is defined by the atoms added and removed, and may take any shape.", "cell": "A periodic cell of 744 atoms, 9.3 Å long along the line, has two straight dislocations of opposite sign. Each lies 24 Å from the nearest other, and the cell was strained to cancel its mean normal stresses across the line, which leaves shear stresses of up to 1.4 GPa. Like dislocations repeat every 42 Å on a glide plane, which makes a split or spread core narrower than a lone one. One dislocation takes the defect.", "method": "Plane-wave PAW DFT in our DFT code, at 0 K, with no vibrations or spin–orbit coupling. Every run has a cutoff of 330 eV (the middle of its fade, and below the program's default for many elements), with our DFT code's larger frozen core for Rh, and Gaussian smearing of 0.25 eV. PBEsol relaxed the structures, at its own lattice. The values in r²SCAN and RPBE are single points on those, scaled to each one's own volume. Each supercell's energy follows our DFT code's search for lower electronic states, magnetic ones included. The reference is a perfect supercell of 288 atoms with the same length along the line. Forces are under 0.02 eV/Å, with the atoms over 11 Å across the line from the defect held, on a 1×1×2 k-mesh that is shifted by a quarter step. Half-shifted meshes of 2×3×7 and 3×3×7 in the two cells, run from the same moments with no new search, change PBEsol's binding by +0.01 eV, which is added to each method's value. They also decide between places within 0.08 eV.", "search": "At the core the learned potential PET-MAD made 47 relaxations, from unlike sites and from random leaps. DFT relaxed 6 structures: the lowest of those and some sites picked for their strain or bonding. The perfect crystal was searched likewise, with 1 in DFT.", "known_errors": "This kind of calculation narrowly missed its check against measurements. r²SCAN gave 9 of 13 bindings within a factor of 1.5 (median error 18%), while H in Al, N in Fe, O in Ta and Ag in Al were 36 to 70% too weak. Differences between like cases had 13 of 16 signs right, but a median error of 53%, where 50% was allowed. That covers only the hosts Al, Fe, Ni, Cu, Ag, Ta and W. In a test with embedded-atom potentials, this cell bound a vacancy 16% more strongly in Al and 26% more strongly in Cu than a cell over twice as wide. In 5 DFT repeats, a line at least half as long again changed the binding by 0.015 eV (3%) on average. In 11 random cases, a search twice as wide and from another seed changed none by over 0.03 eV (3%). On nine bindings in Al, Cu, Mo and W, eight of them in smaller cells, r²SCAN in VASP differed by 0.012 eV (2%) on average, and by at most 0.035 eV (9%). On 27 in Al, Nb and Ta it differed by 0.029 eV (4%) on average, and most for Fe, whose moments differed too: by 0.12 eV (14%) in Ta, and by 0.23 eV in Nb, where our DFT code found no binding. In 58 tests of r²SCAN, PBEsol and RPBE on small cells, these settings gave forces within 0.5% of those at 600 eV with the default cores.", "binding_energy_eV": {"PBEsol": 0.32, "r²SCAN": 0.29, "RPBE": 0.24}, "agreement": "All find attraction. They span 0.08 eV, or 28% of their mean size.", "by_place": {"about": "PBEsol's binding at each unlike place that it relaxed, on the relaxations' mesh, plus the finer meshes' change of the best place's binding. So the other rows can be 0.1 eV off.", "columns": ["x from the core's middle (Å)", "y", "the clean site's volume (% over the crystal's)", "nearest atoms", "binding (eV)"], "rows": [[-2.4, -0.9, -2.0, "12 Rh at 2.51–3.10 Å", 0.32], [-3.6, -0.9, -2.2, "11 Rh at 2.51–2.74 Å", 0.31], [-4.2, 1.3, 7.6, "13 Rh at 2.58–3.16 Å", 0.29], [-4.9, -0.9, -2.3, "11 Rh at 2.51–2.72 Å", 0.26], [-3.7, -3.1, -3.2, "12 Rh at 2.56–2.73 Å", 0.08], [18.4, -0.3, 0.0, "12 Rh at 2.67–2.70 Å", 0.01, "between the dislocations"]]}, "structures_in_PBEsol": {"about": "Of the main states. Atoms are given in Å from the guest, with z along the line, and at the core y normal to {111}. The crystal's nearest neighbours are 2.67 Å apart. A Löwdin charge depends on its basis, and suits only a comparison of the two places.", "clean_core": {"atoms_unlike_the_crystal's_by_common_neighbour_analysis_in_4.63_ang_of_line": {"hcp": 10, "other": 8}}, "at_the_core": {"ang_from_the_core's_middle": 2.5, "side": "the extra half-plane's (compressed)", "clean_site's_Voronoi_volume_percent_over_the_crystal's": -2.0, "nearest_atoms": "12 Rh at 2.51–3.10 Å", "ang_off_its_site": 0.02, "host_atoms_that_moved_over_0.3_bonds": 0, "Lowdin_charge_e": 1.01, "moment_added_to_the_cell_muB": 0.0, "atoms": ["Zn 0.00 0.00 0.00", "Rh -2.50 0.02 0.13", "Rh 2.52 0.01 -0.03", "Rh -0.35 2.20 1.24", "Rh -1.25 -0.02 -2.25", "Rh 1.25 0.01 2.28", "Rh 1.24 -2.23 -0.69", "Rh -1.32 -2.22 -0.65", "Rh 1.26 0.01 -2.36", "Rh 1.14 2.22 -1.02", "Rh -1.29 -0.05 2.41", "Rh -0.04 -2.23 1.65", "Rh -1.81 2.24 -1.14", "Rh 2.54 2.21 1.30", "Rh -0.03 -2.22 -2.99", "Rh 2.52 -2.22 1.62", "Rh -2.61 -2.16 1.68"]}, "in_the_perfect_crystal": {"nearest_atoms": "12 Rh at 2.68 Å", "ang_off_its_site": 0.0, "host_atoms_that_moved_over_0.3_bonds": 0, "Lowdin_charge_e": 1.01, "moment_added_to_the_cell_muB": 0.0, "atoms": ["Zn 0.00 0.00 0.00", "Rh 1.34 0.00 2.32", "Rh -1.34 0.00 -2.32", "Rh 1.34 -2.19 -0.77", "Rh -1.34 0.00 2.32", "Rh 1.34 0.00 -2.32", "Rh -1.34 2.19 0.77", "Rh 0.00 -2.19 1.55", "Rh 0.00 2.19 -1.55", "Rh 2.68 0.00 0.00", "Rh -2.68 0.00 0.00", "Rh -1.34 -2.19 -0.77", "Rh 1.34 2.19 0.77", "Rh 2.67 2.18 -1.54", "Rh 2.67 -2.18 1.54", "Rh -2.67 -2.18 1.54", "Rh -2.67 2.18 -1.54", "Rh 0.00 -2.18 -3.08", "Rh 0.00 2.18 3.08"]}}, "run_times": ["PBEsol relaxation of the host alone in the dipole's cell, with a search for lower electronic states, in our DFT code (744 atoms): 226 s on one H200.", "a search of a defect's sites and shapes, with the learned potential PET-MAD, 2 runs (288 to 744 atoms): 148 to 339 s each on 16 vCPUs (AMD EPYC).", "PBEsol relaxation of the defect in the dipole's cell, with a search for lower electronic states, in our DFT code, 6 runs (744 atoms): 197 to 207 s each on one H200.", "PBEsol single point of the host alone in the dipole's cell, on a finer mesh, in our DFT code (744 atoms): 194 s on one H200.", "PBEsol single point of the defect in the dipole's cell, on a finer mesh, in our DFT code, 3 runs (744 atoms): 181 to 197 s each on one H200.", "r²SCAN single point of the defect in the dipole's cell, with a search for lower electronic states, in our DFT code (744 atoms): 362 s on one H200.", "r²SCAN single point of the host alone in the dipole's cell, with a search for lower electronic states, in our DFT code (744 atoms): 344 s on one H200.", "RPBE single point of the defect in the dipole's cell, with a search for lower electronic states, in our DFT code (744 atoms): 214 s on one H200.", "RPBE single point of the host alone in the dipole's cell, with a search for lower electronic states, in our DFT code (744 atoms): 210 s on one H200.", "PBEsol relaxation of the host alone in the perfect supercell, with a search for lower electronic states, in our DFT code (288 atoms): 783 s on 16 vCPUs (AMD EPYC).", "PBEsol relaxation of the defect in the perfect supercell, with a search for lower electronic states, in our DFT code (288 atoms): 1,330 s on 16 vCPUs (AMD EPYC).", "PBEsol single point of the host alone in the perfect supercell, on a finer mesh, in our DFT code (288 atoms): 35 s on one H200.", "PBEsol single point of the defect in the perfect supercell, on a finer mesh, in our DFT code (288 atoms): 30 s on one H200.", "r²SCAN single point of the defect in the perfect supercell, with a search for lower electronic states, in our DFT code (288 atoms): 2,071 s on 16 vCPUs (Intel Xeon).", "r²SCAN single point of the host alone in the perfect supercell, with a search for lower electronic states, in our DFT code (288 atoms): 1,391 s on 16 vCPUs (AMD EPYC).", "RPBE single point of the defect in the perfect supercell, with a search for lower electronic states, in our DFT code (288 atoms): 1,232 s on 16 vCPUs (AMD EPYC).", "RPBE single point of the host alone in the perfect supercell, with a search for lower electronic states, in our DFT code (288 atoms): 789 s on 16 vCPUs (AMD EPYC)."]}